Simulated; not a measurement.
{"formula": "V2Ru5P", "space_group": "Pbam", "property": "magnetic ground state among collinear orders", "method": {"name": "r²SCAN", "program": "dft", "known_error": "On metals of V to Ni other than oxides and halides in our tests, it told rightly whether a magnet has a net moment or is an antiferromagnet in 82 of 96, made strong magnets' net moments 14% too large on average, and gave moments to 13 of 22 that have no magnetic order. Its competing phases and elements may have used any of our builds. Put on one zero, their energies agreed within 0.13 meV per atom in nine of ten, but about one magnetic run in fifty ended in another state."}, "structure": {"cell": {"a": 5.202, "b": 10.005, "c": 4.006}, "sites": [["V", "4g", 0.1429, 0.1415, 0], ["Ru", "2b", 0, 0, 0.5], ["Ru", "4g", 0.1692, 0.3941, 0], ["Ru", "4h", 0.1209, 0.7303, 0.5], ["P", "2d", 0, 0.5, 0.5]], "relaxed_in": "r²SCAN", "starting_structure": "a guess, made by putting other elements into another crystal's structure, and relaxing or resizing it with learned potentials"}, "values": {"magnetic_order": "none", "kind_of_order_is_decided_in_this_method": true, "net_moment_μB_per_formula_unit": 0.0}, "ground_state": {"method": "r²SCAN", "program": "dft", "energy_above_hull_meV_per_atom": 0}, "notes_on_the_results": {"notes": ["No lower state came from starting with parallel spins."]}}